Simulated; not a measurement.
{"reaction": "ScBr3 + SiHCl → Sc(SiHBrCl)Br2", "what": "Insertion in the gas: SiHCl inserts into the Sc–Br bond.", "about": "One reaction of two uncharged molecules in the gas. The first is a precursor for atomic layer or chemical vapour deposition, a fragment of one or the product of its earlier exchanges, and the other a co-reactant, etchant, by-product or radical that it may meet. Such reactions run where doses overlap, and are only analogues of those on a surface. The reaction was listed by rule, so the same pair may react faster in another way, and its molecules may never have been made. Each is taken as a monomer, though some, such as BH3 and many of Al's, dimerise. Formulas show which atoms are joined, and no multiple bonds.", "method": {"program": "PySCF 2.15.1, in Gaussian basis sets with density fitting. Elements beyond Kr have scalar-relativistic core potentials, and lighter ones no relativity.", "search": "The learned potential OrbMol-v2 searched each molecule's shapes, conformers and spins. It sought the path from random guesses with the bonds half made, and by drawing the free molecules together, and followed each saddle down on both sides. Isomers of one complex are taken to interconvert freely.", "structures": "The lowest few forms of each molecule and the lowest path's saddles were relaxed in ωB97X-D3(BJ), in def2-TZVP with def2-SVP on C and H. So were that path's intermediates, and the reactants' complex and the deepest one where the potential binds them by over 34 kJ/mol, in one whole spin. That functional also gave the harmonic vibrations (by finite differences), the dipoles, the Mayer bond orders and the Hirshfeld charges, whose free atoms are spherical, spin-restricted Hartree–Fock ones.", "energies": "Single points on those structures in def2-TZVPD, with no counterpoise correction. ωB97M-V is the main method, and each molecule has the spin that is lowest in it. Open shells are unrestricted, and so is a singlet saddle, pair's complex or molecule with a partly filled d shell, where ωB97X-D3(BJ) finds that lower. Those states were tested for stability only in that functional, from which the others start. The d⁰ molecules of Cr, Ru and Os were tested too, unless a doubt says otherwise, but are taken as open shells only where all four functionals prefer that by 8 kJ/mol or more, since exact exchange favours it. Other singlet molecules are restricted and untested. r²SCAN has no exact exchange, and usually puts barriers too low. Spin–orbit coupling is left out, but for the levels of free O, OH and halogen atoms, which are from separate first-order PBE0 runs in our DFT code.", "CCSD(T)": "On restricted Hartree–Fock orbitals with a frozen core, in def2-TZVPP, plus MP2's change on going to def2-QZVPP. It isn't extrapolated to a complete basis. Transition metals' outer s and p shells, and the d shells of Ga to Br and In to I, are correlated in these valence bases with no counterpoise correction, which overbinds their saddles and complexes (by up to 26 kJ/mol, or 39%, in a few tests in MP2).", "thermal_terms": "Ideal gases at 1 bar, of rigid rotors with unscaled harmonic vibrations, each in one conformer. The entropy of modes under about 100 cm⁻¹ is damped by Grimme's formula. All the methods share these terms.", "rates": "Transition-state theory from the free reactants over each saddle, with Eckart's tunnelling. That is in series with their meeting, as hard spheres 5 Å across, and with the products' parting, by detailed balance with such a meeting (or for a single product, with its falling apart at kT/h). They're forward rates, in the limit of high pressure, with any complex in a steady state. An error of 10 kJ/mol changes one eightfold at 300 °C. The shared entropies' error can be tenfold too, and isn't in the spread."}, "known_errors": ["Against measurements on small molecules, ωB97M-V missed three of our five marks. Its reaction enthalpies are off by 7 kJ/mol on average (8%) in 27 cases with no transition metal, which passed, and by 20 (24%) in 14 with one, which missed. Its 16 rates of abstraction are off threefold on average, which passed. Its 12 other rates are off twentyfold, and their changes between like cases by 106%, which missed. The worst are its only two of transition metals: Ti(NMe2)4 with NH3 is ten million times too slow, for no known reason, and Fe(CO)4 with H2, which changes spin, 20,000 times too fast. Its 20 activation energies are off by 7 kJ/mol (42%), which missed. In that order CCSD(T), which lacks that Ti case, is off by 6%, 16%, elevenfold, eightfold and 21%. Four more cases have no calculated rate. Nearly all the rates are of silanes and germanes, and none is of Mo, W, Ru, Rh or Ir, nor of an exchange between centres, a silylation, an addition to an oxo or a transfer of O.", "In 47 random cases with a rate, most of them small, a separate search from other random starts gave one over ten times higher in 1 (2%), by 300,000 times, and over ten times lower in 2.", "DFT refines only the potential's lowest saddle for a stage, unless that fails. "], "molecules": {"ScBr3": {"spin": "singlet", "reacting_bonds": ["Sc–Br 2.41 Å, order 1.12"], "charges_e": ["Sc +0.59"], "dipole_D": 0.01, "symmetry_number": 6}, "SiHCl": {"spin": "singlet", "dipole_D": 1.05, "symmetry_number": 1}, "Sc(SiHBrCl)Br2": {"spin": "singlet", "reacting_bonds": ["Sc–Si 2.62 Å, order 0.73", "Si–Br 2.44 Å, order 0.71"], "charges_e": ["Sc +0.40", "Si +0.19"], "dipole_D": 2.04, "symmetry_number": 1}}, "the_parted_bond_in_the_product": "Sc–Br 2.59 Å, order 0.60", "reaction_enthalpy_at_298_K_kJ_mol": {"ωB97M-V": -128.3, "PW6B95-D3(BJ)": -139.9, "PBE0-D3(BJ)": -150.2, "r²SCAN-D4": -149.3, "CCSD(T)": -133.6, "range": "21.9 kJ/mol, 16% of their mean size", "signs": "agree"}, "of_which_zero_point_kJ_mol": 9.0, "reaction_entropy_at_298_K_J_mol_K": -156.9, "ωB97M-V_reaction_free_energy_at_1_bar_kJ_mol": {"100 °C": -69.2, "200 °C": -52.8, "300 °C": -36.4, "400 °C": -20.2}, "paths": [{"whole_spin": "singlet", "tries": 64, "path": "The lowest found. A lower one may exist.", "stages": [{"no_barrier": "On the potential the free reactants can fall together into the product with no barrier. ωB97X-D3(BJ) single points at 24 places on that approach, from +0 to -176 kJ/mol over those molecules in their lowest spins, show none over 4 kJ/mol, though one between two of them wouldn't show, and that functional and basis tend to bind more than ωB97M-V does."}]}], "rates": {"no_saddle": "The methods enter only by the reaction's free energy, so their agreement says nothing of the rate's error.", "°C": [100, 200, 300, 400], "log10_rate_constant_cm3_per_molecule_and_s": {"hard spheres": [-9.5, -9.5, -9.4, -9.4]}, "ωB97M-V_log10_chance_per_collision": [0.0, 0.0, 0.0, 0.0], "ωB97M-V_limited_at_300_°C_by": "the reactants' meeting, so this is only a ceiling, and the need to line up can make the real rate far lower"}, "doubts": ["A single product has to lose its energy in collisions, so at a reactor's low pressure the rate can be far lower, or the product may fall apart in another way."], "notes_on_the_results": {"doubts": ["In the product the parted bond is only 0.18 Å longer than it was, so some of it remains, as a bridge or as in a σ complex."]}, "run_times": ["search over shapes, conformers and spins, with the learned potential OrbMol-v2, 3 runs (3 to 7 atoms): 14 to 25 s each on 4 vCPUs (AMD EPYC, Intel Xeon).", "ωB97X-D3(BJ) relaxations and vibrations, and single points in four functionals, in PySCF, 3 runs (4 to 7 atoms): 132 to 807 s each on 8 vCPUs (AMD EPYC).", "ωB97X-D3(BJ) relaxations and vibrations, and single points in four functionals, in PySCF (3 atoms): 33 s on 4 vCPUs (AMD EPYC).", "search for a reaction's path, with the learned potential OrbMol-v2 (7 atoms): 141 s on 16 vCPUs (AMD EPYC).", "ωB97X-D3(BJ) single points along a path, in PySCF (7 atoms): 334 s on 8 vCPUs (AMD EPYC).", "CCSD(T) in a triple-zeta basis, and MP2 in that and a quadruple-zeta one, in PySCF (4 atoms): 346 s on 8 vCPUs (AMD EPYC).", "CCSD(T) in a triple-zeta basis, and MP2 in that and a quadruple-zeta one, in PySCF (3 atoms): 40 s on 4 vCPUs (AMD EPYC).", "search for forms with a further donor on the metal, with the learned potential OrbMol-v2 (7 atoms): 24 s on 8 vCPUs (AMD EPYC).", "CCSD(T) in a triple-zeta basis, and MP2 in that and a quadruple-zeta one, in PySCF (7 atoms): 2,085 s on 16 vCPUs (AMD EPYC)."]}